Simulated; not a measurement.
{"series": "Ordered monolayers: R–SH → RS* + ½ H₂; bare β-Mo₂N(001), with an N-rich top layer; 3.69 molecules per nm²", "what_changes": "the tail", "about": "These values are gathered from the members' own records, and the series may have further members that aren't given here. A pair of members is compared in the methods that have both. The methods disagree on it if two put it in opposite orders, each by more than any stated margin, and it's otherwise too close to tell if one is within that margin. Signs are counted likewise. A percentage is null where the mean size is within the margin. Agreement between methods doesn't show that they're right.", "quantities": [{"quantity": "the energy of the equation, per molecule, in eV", "methods_and_checks": ["Plane-wave PAW DFT in VASP 6.6.1, at 0 K with no vibrations. rev-vdW-DF2 relaxed the structures, and r²SCAN+rVV10, optB88-vdW and BEEF-vdW are single points on those. These calculations missed our marks against measured monolayers, as their changes of work function are off by 69 to 87%, mostly too negative, and their energies are unchecked. A second, harder search of 55 random layers found a packing over 0.1 eV lower for 3 of them, by up to 0.3 eV (16%). It moved their changes of work function, which depend strongly on the packing, by about 0.14 eV (12%) on average, and by up to 1.6 eV."], "members": [{"member": "R = butyl", "rev-vdW-DF2": -1.91, "r²SCAN+rVV10": -2.04, "optB88-vdW": -2.02, "BEEF-vdW": -1.44}, {"member": "R = phenyl", "r²SCAN+rVV10": -2.0, "optB88-vdW": -1.98, "BEEF-vdW": -1.37}, {"member": "R = octyl", "rev-vdW-DF2": -2.19, "r²SCAN+rVV10": -2.33, "optB88-vdW": -2.45, "BEEF-vdW": -1.7}, {"member": "R = 1H,1H,2H,2H-perfluorodecyl", "rev-vdW-DF2": -2.15, "r²SCAN+rVV10": -2.46, "optB88-vdW": -2.65, "BEEF-vdW": -2.0}, {"member": "R = dodecyl", "rev-vdW-DF2": -2.51, "r²SCAN+rVV10": -2.66, "optB88-vdW": -2.92, "BEEF-vdW": -1.91}, {"member": "R = octadecyl", "rev-vdW-DF2": -3.06, "r²SCAN+rVV10": -3.22, "optB88-vdW": -3.68, "BEEF-vdW": -2.32}]}, {"quantity": "the change of work function, in eV", "methods_and_checks": ["Plane-wave PAW DFT in VASP 6.6.1, at 0 K with no vibrations. rev-vdW-DF2 relaxed the structures, and r²SCAN+rVV10, optB88-vdW and BEEF-vdW are single points on those. These calculations missed our marks against measured monolayers, as their changes of work function are off by 69 to 87%, mostly too negative, and their energies are unchecked. A second, harder search of 55 random layers found a packing over 0.1 eV lower for 3 of them, by up to 0.3 eV (16%). It moved their changes of work function, which depend strongly on the packing, by about 0.14 eV (12%) on average, and by up to 1.6 eV."], "members": [{"member": "R = butyl", "r²SCAN+rVV10": -0.05, "BEEF-vdW": -0.1}, {"member": "R = phenyl", "rev-vdW-DF2": -0.09, "optB88-vdW": -0.04, "BEEF-vdW": 0.09}, {"member": "R = octyl", "rev-vdW-DF2": -0.06, "optB88-vdW": 0.0, "BEEF-vdW": 0.1}, {"member": "R = 1H,1H,2H,2H-perfluorodecyl"}, {"member": "R = dodecyl", "rev-vdW-DF2": -0.02, "optB88-vdW": 0.03}, {"member": "R = octadecyl", "rev-vdW-DF2": -0.04, "optB88-vdW": 0.01}]}]}